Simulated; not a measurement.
{"formula": "SrLa3VO8", "space_group": "Cmcm", "property": "phonon spectrum", "method": {"name": "harmonic phonons by finite displacements in r²SCAN", "program": "Our DFT code for the forces and phonopy 4.13 for the interpolation, with our own scripts for the force constants and sums", "known_error": "In our tests of r²SCAN, 11 of 136 crystals with a measured structure had an imaginary mode, and in 7 crystals whose lowest mode was at 20i to 73i cm⁻¹, VASP's lay within 9 cm⁻¹ of it."}, "notes": ["The force constants are from frozen waves at 6 distinct wavevectors, on a superlattice that is at least 11 Å across.", "The LO–TO splitting is from Born charges and ε∞ found by perturbation theory in our DFT code with r²SCAN.", "The optical frequencies at Γ are without the shift of the longitudinal modes.", "The zone's boundary is listed only where a wave doubles the cell.", "The dispersion's lines are in the reciprocal axes of the conventional cell, and run from Γ up to the wave that doubles the primitive cell. A point with * is interpolated, which is least sure for the lowest branches, and can make a real mode imaginary. At ζ = 0 the longitudinal modes have their shift for that direction.", "A negative frequency is an imaginary one.", "Wavevectors q are in the reciprocal axes of the conventional cell. After ≡ comes the shortest equivalent one.", "The remaining notes are on the crystal's structure and ground state.", "In our tests on thirteen oxides of pentavalent V, the gap in r²SCAN was from 13% narrower than the measured one to 30% wider, and more often wider."], "caution": "Some of these results are doubtful; see the notes after them.", "structure": {"cell": {"a": 5.924, "b": 18.389, "c": 7.742}, "sites": [["Sr", "4c", 0, 0.218, 0.25], ["La", "4c", 0, 0.0147, 0.25], ["La", "8f", 0, 0.3978, 0.5156], ["V", "4c", 0, 0.8038, 0.25], ["O", "8e", 0.2565, 0, 0], ["O", "8f", 0, 0.2499, 0.5714], ["O", "8g", 0.2446, 0.8557, 0.25], ["O", "8g", 0.25, 0.617, 0.25]], "relaxed_in": "r²SCAN", "starting_structure": "a guess, made by putting other elements into another crystal's structure, and relaxing or resizing it with learned potentials"}, "values": {"has_imaginary_modes": true, "most_imaginary_frequency_cm-1": -67, "most_imaginary_at": "q = (1, 0, 0) ≡ (0, 1, 0)", "highest_frequency_cm-1": 892, "optical_frequencies_at_gamma_cm-1": [-34, -33, 68, 77, 85, 89, 94, 96, 97, 107, 114, 116, 118, 122, 123, 123, 130, 135, 139, 146, 149, 162, 162, 167, 170, 177, 177, 197, 210, 210, 214, 218, 220, 246, 248, 259, 271, 278, 281, 285, 290, 304, 309, 322, 324, 330, 334, 341, 353, 359, 365, 367, 372, 373, 375, 377, 397, 401, 406, 409, 440, 468, 480, 494, 520, 521, 538, 754, 754, 803, 809, 810, 847, 855, 866], "highest_longitudinal_frequency_at_gamma_cm-1": 892, "frequencies_at_zone_boundary_cm-1": {"q = (1, 0, 0) ≡ (0, 1, 0)": [-67, 32, 42, 51, 54, 60, 62, 75, 86, 95, 100, 105, 106, 113, 115, 116, 122, 124, 126, 127, 132, 134, 145, 149, 161, 168, 169, 174, 182, 196, 203, 208, 212, 215, 218, 220, 247, 248, 258, 270, 279, 280, 282, 291, 303, 308, 324, 326, 329, 337, 341, 356, 357, 360, 365, 373, 377, 380, 385, 397, 406, 407, 409, 478, 480, 492, 509, 512, 540, 547, 754, 754, 803, 810, 829, 846, 855, 891], "q = (1, 0, 1/2) ≡ (0, 1, 1/2)": [-43, -43, 54, 54, 66, 66, 84, 84, 87, 87, 102, 102, 117, 117, 124, 124, 134, 134, 136, 136, 140, 140, 146, 146, 155, 155, 168, 168, 188, 188, 193, 193, 201, 201, 224, 224, 250, 250, 270, 270, 279, 279, 294, 294, 309, 309, 326, 326, 334, 334, 342, 342, 353, 353, 370, 370, 376, 376, 403, 403, 406, 406, 431, 431, 493, 493, 520, 520, 524, 524, 754, 754, 809, 809, 855, 855, 860, 860], "q = (0, 0, 1/2)": [-29, -29, 51, 51, 56, 56, 84, 84, 95, 95, 108, 108, 112, 112, 118, 118, 127, 127, 134, 134, 135, 135, 146, 146, 168, 168, 172, 172, 187, 187, 191, 191, 203, 203, 222, 222, 245, 245, 270, 270, 280, 280, 296, 296, 308, 308, 328, 328, 339, 339, 344, 344, 353, 353, 374, 374, 378, 378, 403, 403, 405, 405, 436, 436, 483, 483, 513, 513, 526, 526, 754, 754, 804, 804, 855, 855, 865, 865], "q = (1/2, 1/2, 0)": [52, 66, 68, 72, 74, 81, 82, 90, 92, 92, 98, 99, 103, 107, 118, 119, 121, 121, 128, 136, 143, 156, 158, 160, 161, 162, 170, 178, 185, 187, 191, 196, 198, 214, 215, 215, 239, 260, 279, 288, 297, 297, 300, 307, 322, 337, 338, 339, 348, 350, 351, 358, 361, 365, 366, 367, 371, 376, 385, 392, 401, 402, 449, 460, 471, 485, 485, 492, 506, 530, 776, 776, 818, 824, 825, 828, 860, 863], "q = (1/2, 1/2, 1/2)": [66, 66, 73, 73, 92, 92, 97, 97, 102, 102, 109, 109, 115, 115, 118, 118, 122, 122, 127, 127, 146, 146, 158, 158, 165, 165, 172, 172, 182, 182, 189, 189, 203, 203, 224, 224, 264, 264, 288, 288, 290, 290, 301, 301, 315, 315, 332, 332, 344, 344, 361, 361, 363, 363, 367, 367, 378, 378, 392, 392, 396, 396, 448, 448, 476, 476, 500, 500, 507, 507, 779, 779, 797, 797, 854, 854, 855, 855]}, "dispersion_cm-1": {"(ζ, 0, 0)": {"ζ = 0": [-33, -33, 0, 0, 0, 68, 77, 85, 94, 96, 97, 107, 108, 116, 118, 118, 122, 123, 123, 130, 135, 139, 146, 149, 162, 162, 167, 170, 177, 177, 197, 210, 212, 214, 218, 220, 246, 248, 268, 271, 278, 281, 285, 290, 309, 322, 324, 330, 334, 341, 351, 359, 361, 365, 372, 373, 375, 377, 397, 401, 405, 409, 440, 468, 473, 479, 494, 520, 521, 538, 753, 803, 809, 810, 823, 847, 855, 866], "ζ = 1/2*": [50, 67, 70, 73, 74, 80, 81, 91, 91, 93, 97, 97, 102, 107, 115, 120, 122, 125, 127, 136, 144, 157, 158, 159, 161, 161, 169, 179, 186, 187, 188, 196, 200, 214, 215, 215, 239, 260, 277, 290, 296, 297, 300, 308, 322, 336, 337, 339, 348, 349, 353, 358, 359, 364, 368, 368, 369, 377, 384, 392, 401, 402, 448, 460, 471, 485, 485, 492, 506, 530, 776, 776, 818, 824, 825, 828, 860, 863], "ζ = 1": [-67, 32, 42, 51, 54, 60, 62, 75, 86, 95, 100, 105, 106, 113, 115, 116, 122, 124, 126, 127, 132, 134, 145, 149, 161, 168, 169, 174, 182, 196, 203, 208, 212, 215, 218, 220, 247, 248, 258, 270, 279, 280, 282, 291, 303, 308, 324, 326, 329, 337, 341, 356, 357, 360, 365, 373, 377, 380, 385, 397, 406, 407, 409, 478, 480, 492, 509, 512, 540, 547, 754, 754, 803, 810, 829, 846, 855, 891]}, "(0, ζ, 0)": {"ζ = 0": [-34, -33, 0, 0, 0, 68, 77, 85, 89, 94, 96, 97, 114, 116, 118, 119, 122, 123, 123, 130, 135, 146, 149, 161, 162, 164, 167, 170, 177, 177, 207, 210, 210, 214, 218, 220, 246, 248, 259, 271, 278, 281, 285, 290, 304, 313, 322, 324, 330, 341, 341, 353, 359, 365, 367, 373, 375, 377, 396, 397, 401, 405, 409, 468, 479, 485, 509, 521, 538, 548, 753, 754, 803, 810, 829, 847, 855, 892], "ζ = 1/2*": [-59, 18, 25, 36, 43, 62, 67, 76, 93, 96, 96, 108, 108, 110, 115, 118, 123, 123, 128, 128, 135, 142, 148, 149, 162, 166, 168, 172, 180, 189, 206, 207, 211, 217, 218, 219, 246, 248, 258, 271, 278, 280, 284, 290, 303, 310, 324, 324, 329, 339, 341, 355, 359, 361, 366, 373, 377, 377, 390, 397, 404, 407, 409, 472, 483, 485, 509, 518, 539, 548, 754, 754, 803, 810, 829, 847, 855, 891], "ζ = 1": [-67, 32, 42, 51, 54, 60, 62, 75, 86, 95, 100, 105, 106, 113, 115, 116, 122, 124, 126, 127, 132, 134, 145, 149, 161, 168, 169, 174, 182, 196, 203, 208, 212, 215, 218, 220, 247, 248, 258, 270, 279, 280, 282, 291, 303, 308, 324, 326, 329, 337, 341, 356, 357, 360, 365, 373, 377, 380, 385, 397, 406, 407, 409, 478, 480, 492, 509, 512, 540, 547, 754, 754, 803, 810, 829, 846, 855, 891]}, "(0, 0, ζ)": {"ζ = 0": [-34, -33, 0, 0, 0, 68, 77, 85, 89, 96, 96, 97, 107, 114, 116, 118, 122, 123, 123, 130, 135, 139, 146, 149, 162, 167, 170, 175, 177, 177, 197, 210, 210, 217, 218, 220, 246, 248, 259, 271, 278, 281, 285, 304, 309, 322, 324, 330, 334, 341, 353, 359, 365, 367, 369, 372, 375, 377, 397, 401, 405, 409, 436, 440, 468, 479, 494, 520, 523, 538, 753, 754, 809, 810, 847, 855, 859, 866], "ζ = 1/4*": [-33, -31, 29, 30, 58, 62, 77, 85, 94, 98, 101, 104, 108, 110, 110, 114, 122, 126, 136, 136, 137, 138, 143, 152, 159, 167, 172, 174, 177, 180, 198, 203, 205, 214, 220, 221, 245, 247, 263, 276, 280, 280, 282, 306, 306, 315, 324, 333, 333, 347, 350, 350, 355, 359, 370, 376, 376, 379, 400, 401, 405, 408, 435, 439, 477, 479, 502, 520, 521, 534, 754, 754, 806, 807, 851, 855, 863, 865], "ζ = 1/2": [-29, -29, 51, 51, 56, 56, 84, 84, 95, 95, 108, 108, 112, 112, 118, 118, 127, 127, 134, 134, 135, 135, 146, 146, 168, 168, 172, 172, 187, 187, 191, 191, 203, 203, 222, 222, 245, 245, 270, 270, 280, 280, 296, 296, 308, 308, 328, 328, 339, 339, 344, 344, 353, 353, 374, 374, 378, 378, 403, 403, 405, 405, 436, 436, 483, 483, 513, 513, 526, 526, 754, 754, 804, 804, 855, 855, 865, 865]}}, "density_of_states": {"bin_width_cm-1": 50, "percent_of_modes": [2, 11, 16, 12, 6, 8, 10, 12, 5, 4, 4, 0, 0, 0, 0, 3, 4, 3], "percent_imaginary": 0.6}, "mean_frequency_cm-1": null, "zero_point_energy_meV_per_atom": null, "vibrational_entropy_J_per_K_mol_atoms": null, "isochoric_heat_capacity_J_per_K_mol_atoms": null}, "ground_state": {"method": "r²SCAN", "program": "our DFT code", "energy_above_hull_meV_per_atom": 0, "magnetic_order": "none"}, "notes_on_the_results": {"notes": ["There are imaginary modes at 4 of the 6 wavevectors that were calculated. The lowest calculated mode is 67i cm⁻¹ at the zone-boundary point q = (1, 0, 0) ≡ (0, 1, 0). It has 82% of its kinetic energy on O. O moves furthest. So the crystal would distort at 0 K, unless zero-point motion prevents it. Heat can make such a structure stable, which harmonic phonons can't show.", "The sums over the modes don't count as values, since they need every mode to be real. With every imaginary mode, which is 0.6% of all, taken as a real one of the same size, the sums over the zone give a mean frequency of 307 cm⁻¹, a zero-point energy of 57.1 meV per atom, and at 298 K an entropy of 24.4 and a heat capacity of 20.2 J/(K·mol of atoms). The lowest gap in the spectrum runs from 225 to 239 cm⁻¹."]}, "run_times": {"this_property": ["Our DFT code, r²SCAN single point (26 atoms, 48 k-points): 28 s on 4 vCPUs (AMD EPYC).", "Our DFT code, r²SCAN single point, 106 runs: from 11 s (26 atoms, 48 k-points) to 42 s (52 atoms, 24 k-points) on 16 vCPUs (AMD EPYC), summing to 52 min.", "Our DFT code, r²SCAN DFPT permittivity and Born charges with their ground state (26 atoms, 48 k-points, further k-points of its own for the field's response): 31 s on 16 vCPUs (AMD EPYC).", "phonopy, phonon spectrum and thermal properties from given force constants (26 atoms): 5 s on 4 vCPUs (AMD EPYC).", "phonopy, phonon density of states from given force constants (26 atoms): 2 s on 4 vCPUs (AMD EPYC).", "phonopy, phonon dispersion from given force constants (26 atoms): 2 s on 4 vCPUs (AMD EPYC).", "Together these used 14 vCPU-hours."]}}